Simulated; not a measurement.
{"reaction": "Pt(MeCp)(CH3)3 + SiHCl3 → Pt(SiCl3)(MeCp)(CH3)2 + CH4", "what": "Silylation in the gas: the SiCl3 of SiHCl3 takes the place of CH3 on Pt, and that leaves with its H.", "abbreviations": {"MeCp": "methylcyclopentadienyl, C6H7"}, "about": "One reaction of two uncharged molecules in the gas. The first is a precursor for atomic layer or chemical vapour deposition, a fragment of one or the product of its earlier exchanges, and the other a co-reactant, etchant, by-product or radical that it may meet. Such reactions run where doses overlap, and are only analogues of those on a surface. The reaction was listed by rule, so the same pair may react faster in another way, and its molecules may never have been made. Each is taken as a monomer, though some, such as BH3 and many of Al's, dimerise. Formulas show which atoms are joined, and no multiple bonds.", "method": {"program": "PySCF 2.15.1, in Gaussian basis sets with density fitting. Elements beyond Kr have scalar-relativistic core potentials, and lighter ones no relativity.", "search": "The learned potential OrbMol-v2 searched each molecule's shapes, conformers and spins. It sought the path from random guesses with the bonds half made, and by drawing the free molecules together, and followed each saddle down on both sides. Isomers of one complex are taken to interconvert freely.", "structures": "The lowest few forms of each molecule and the lowest path's saddles were relaxed in ωB97X-D3(BJ), in def2-TZVP with def2-SVP on C and H. So were that path's intermediates, and the reactants' complex and the deepest one where the potential binds them by over 34 kJ/mol, in one whole spin. That functional also gave the harmonic vibrations (by finite differences), the dipoles, the Mayer bond orders and the Hirshfeld charges, whose free atoms are spherical, spin-restricted Hartree–Fock ones.", "energies": "Single points on those structures in def2-TZVPD, with no counterpoise correction. ωB97M-V is the main method, and each molecule has the spin that is lowest in it. Open shells are unrestricted, and so is a singlet saddle, pair's complex or molecule with a partly filled d shell, where ωB97X-D3(BJ) finds that lower. Those states were tested for stability only in that functional, from which the others start. The d⁰ molecules of Cr, Ru and Os were tested too, unless a doubt says otherwise, but are taken as open shells only where all four functionals prefer that by 8 kJ/mol or more, since exact exchange favours it. Other singlet molecules are restricted and untested. r²SCAN has no exact exchange, and usually puts barriers too low. Spin–orbit coupling is left out, but for the levels of free O, OH and halogen atoms, which are from separate first-order PBE0 runs in our DFT code.", "thermal_terms": "Ideal gases at 1 bar, of rigid rotors with unscaled harmonic vibrations, each in one conformer. The entropy of modes under about 100 cm⁻¹ is damped by Grimme's formula. All the methods share these terms.", "rates": "Transition-state theory from the free reactants over each saddle, with Eckart's tunnelling. That is in series with their meeting, as hard spheres 5 Å across, and with the products' parting, by detailed balance with such a meeting (or for a single product, with its falling apart at kT/h). They're forward rates, in the limit of high pressure, with any complex in a steady state. An error of 10 kJ/mol changes one eightfold at 300 °C. The shared entropies' error can be tenfold too, and isn't in the spread."}, "known_errors": ["Against measurements on small molecules, ωB97M-V missed three of our five marks. Its reaction enthalpies are off by 7 kJ/mol on average (8%) in 27 cases with no transition metal, which passed, and by 20 (24%) in 14 with one, which missed. Its 16 rates of abstraction are off threefold on average, which passed. Its 12 other rates are off twentyfold, and their changes between like cases by 106%, which missed. The worst are its only two of transition metals: Ti(NMe2)4 with NH3 is ten million times too slow, for no known reason, and Fe(CO)4 with H2, which changes spin, 20,000 times too fast. Its 20 activation energies are off by 7 kJ/mol (42%), which missed. In that order CCSD(T), which lacks that Ti case, is off by 6%, 16%, elevenfold, eightfold and 21%. Four more cases have no calculated rate. Nearly all the rates are of silanes and germanes, and none is of Mo, W, Ru, Rh or Ir, nor of an exchange between centres, a silylation, an addition to an oxo or a transfer of O.", "In 47 random cases with a rate, most of them small, a separate search from other random starts gave one over ten times higher in 1 (2%), by 300,000 times, and over ten times lower in 2.", "DFT refines only the potential's lowest saddle for a stage, unless that fails. "], "molecules": {"Pt(MeCp)(CH3)3": {"spin": "singlet", "reacting_bonds": ["Pt–C 2.05 Å, order 0.95"], "charges_e": ["Pt +0.49"], "dipole_D": 1.75, "symmetry_number": 1}, "SiHCl3": {"spin": "singlet", "reacting_bonds": ["H–Si 1.47 Å, order 0.94"], "dipole_D": 0.83, "symmetry_number": 3}, "Pt(SiCl3)(MeCp)(CH3)2": {"spin": "singlet", "reacting_bonds": ["Pt–Si 2.25 Å, order 0.96"], "charges_e": ["Pt +0.40"], "dipole_D": 5.09, "symmetry_number": 1}, "CH4": {"spin": "singlet", "reacting_bonds": ["H–C 1.10 Å, order 1.00"], "dipole_D": 0.0, "symmetry_number": 12}}, "reaction_enthalpy_at_298_K_kJ_mol": {"ωB97M-V": -157.0, "PW6B95-D3(BJ)": -159.0, "PBE0-D3(BJ)": -159.5, "r²SCAN-D4": -152.3, "range": "7.2 kJ/mol, 5% of their mean size", "signs": "agree"}, "of_which_zero_point_kJ_mol": 1.9, "reaction_entropy_at_298_K_J_mol_K": -35.0, "ωB97M-V_reaction_free_energy_at_1_bar_kJ_mol": {"100 °C": -143.5, "200 °C": -139.3, "300 °C": -135.0, "400 °C": -130.6}, "paths": [{"whole_spin": "singlet", "tries": 224, "path": "The lowest found. A lower one may exist.", "stages": [{"imaginary_mode_cm-1": "523i", "enthalpy_over_the_free_reactants_at_298_K_kJ_mol": {"ωB97M-V": 129.8, "PW6B95-D3(BJ)": 122.0, "PBE0-D3(BJ)": 105.3, "r²SCAN-D4": 97.4, "range": "32.4 kJ/mol, 29% of their mean size", "signs": "agree"}, "of_which_zero_point_kJ_mol": -0.4, "entropy_at_298_K_J_mol_K": -187.5, "parting": ["Pt–C 2.16 Å, order 0.75", "H–Si 2.26 Å, order 0.10"], "forming": ["Pt–Si 2.26 Å, order 0.86", "H–C 1.89 Å, order 0.21"], "other_bonds_between_the_two": ["Pt–H 1.54 Å, order 0.60", "C–Si 2.71 Å, order 0.22"], "charge_on_the_first_reactants_atoms_e": 0.02, "structure_Å": "Pt 0.00 0.00 0.00; C 1.87 0.57 -0.79; H 2.55 -0.15 -0.32; H 2.14 1.59 -0.50; H 1.93 0.47 -1.89; C 0.80 0.91 1.79; H 0.94 2.00 1.77; H 0.21 0.65 2.68; H 1.80 0.46 1.87; C -0.57 -0.97 -1.85; H -1.66 -1.00 -1.95; H -0.17 -1.99 -1.77; H -0.16 -0.52 -2.77; C 0.93 -4.04 0.38; H 1.21 -4.04 -0.68; H 0.60 -5.07 0.63; H 1.83 -3.82 0.97; C -0.16 -3.05 0.64; C -0.05 -1.89 1.42; H 0.75 -1.70 2.13; C -1.32 -1.16 1.31; H -1.71 -0.53 2.12; C -2.19 -2.01 0.51; H -3.21 -1.75 0.23; C -1.49 -3.13 0.11; H -1.85 -3.91 -0.57; Cl -2.09 2.25 2.08; Si -1.21 1.89 0.27; H -0.07 0.78 -1.33; Cl -2.79 1.80 -1.04; Cl -0.18 3.59 -0.23"}]}], "rates": {"°C": [100, 200, 300, 400], "log10_rate_constant_cm3_per_molecule_and_s": {"ωB97M-V": [-34.3, -30.4, -27.7, -25.8], "PW6B95-D3(BJ)": [-33.3, -29.5, -27.0, -25.2], "PBE0-D3(BJ)": [-30.9, -27.6, -25.5, -23.9], "r²SCAN-D4": [-29.8, -26.8, -24.8, -23.3], "range": [4.5, 3.6, 2.9, 2.5]}, "ωB97M-V_log10_chance_per_collision": [-24.7, -20.8, -18.2, -16.3], "ωB97M-V_limited_at_300_°C_by": "a saddle", "ωB97M-V_tunnelling_factor_at_the_highest_saddle": [1.2, 1.1, 1.1, 1.1]}, "doubts": ["Some of these results are doubtful; see the notes after them."], "notes_on_the_results": {"doubts": ["On the potential the singlet saddle's descent towards the reactants stops in a strained form, about 129 kJ/mol over them. The way between the two wasn't sought, so the barrier may be higher."]}, "run_times": ["search over shapes, conformers and spins, with the learned potential OrbMol-v2, 2 runs (26 atoms): 141 to 144 s each on 16 vCPUs (AMD EPYC).", "ωB97X-D3(BJ) relaxations and vibrations, and single points in four functionals, in PySCF, 2 runs (5 to 26 atoms): 83 to 2,424 s each on 8 vCPUs (Intel Xeon).", "search over shapes, conformers and spins, with the learned potential OrbMol-v2, 2 runs (5 atoms): 9 to 15 s each on 4 vCPUs (AMD EPYC, Intel Xeon).", "ωB97X-D3(BJ) relaxations and vibrations, and single points in four functionals, in PySCF (26 atoms): 4,486 s on 16 vCPUs (AMD EPYC).", "ωB97X-D3(BJ) relaxations and vibrations, and single points in four functionals, in PySCF (5 atoms): 15 s on 4 vCPUs (AMD EPYC).", "search for a reaction's path, with the learned potential OrbMol-v2, 2 runs (31 atoms): 2,481 to 2,781 s each on 16 vCPUs (AMD EPYC).", "ωB97X-D3(BJ) saddle search and vibrations, and single points in four functionals, in PySCF (31 atoms): 6,284 s on 16 vCPUs (AMD EPYC)."]}